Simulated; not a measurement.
{"material": "Cmc2₁ Ge₂ON₂(110) on R-3m Bi₂Te₃(0001)", "family": "junctions of semiconductors and insulators", "design": {"substrate": "Bi2Te3", "film": "Ge2ON2", "fit": 1}, "method": "One abrupt interface between two stoichiometric slabs in vacuum, at 0 K, with the film strained to the substrate. Indices are on the axes of each space group's standard setting. Each crystal was relaxed beforehand in r²SCAN+rVV10 in VASP. The learned potential PET-MAD ranked its faces and endings, and with D3 chose the arrangement, and but for magnetic metals and some other magnets set the film's thinning and inner displacements and each slab's far face, which DFT holds as they are. r²SCAN+rVV10 in our DFT code (PAW, 480 eV, dipole correction) relaxed up to 6 Å on each side of the interface, and the same atoms of each slab alone, for up to three pairs of endings. The values are those of the pair with the highest work of separation less the cost of its two cuts, which is the potential's less what the bare slabs gain in DFT. Band edges are those of the unstrained bulk crystals in HSE06, plus any spin–orbit shift, lined up by the atoms' potentials in each slab's middle, and followed to the interface along any field there. The spin–orbit shifts of Bi₂Te₃ are HSE06's own, on that build. They're how far the whole zone's edges move, against the mean potential, when the coupling is turned on. The spin–orbit shifts of Ge₂ON₂ are from r²SCAN in VASP.", "check_against_measurements": {"summary": "The valence offsets were compared with published measurements on 103 pairs, whatever face was measured, and the conduction offsets on 40, many of them derived from measured gaps. They were 0.91 and 0.93 eV off (root mean square). Half of the valence offsets were within 0.38 eV, but 19 missed by over 1 eV, and the worst by 3.9 eV. Sorted afterwards, those with a face that is said to be made neutral by a partly filled plane, or with a warning of a field, did no better than predicting no change, and those with a gap of over 6 eV were about 1.2 eV off. The work and the dipole are unchecked. About a fifth of the library was added after this comparison: most of its magnets, ordered alloys and semimetals, every crystal of over 24 atoms, and those with Pr, Nd or a noble gas.", "properties": {"valence offset": {"bar": "missed, with a mean error in a change of 0.92 eV, against a bar of 0.35 and 1.76 for predicting no change", "least_change_taken_as_resolved": "0.95 eV"}, "conduction offset": {"bar": "missed, with a mean error in a change of 0.70 eV, against a bar of 0.35 and 1.42 for predicting no change", "least_change_taken_as_resolved": "0.95 eV"}}}, "known_limit": "Our DFT code often warns that a k-mesh, which is shifted off Γ, lacks the crystal's symmetry. For 107 bulk crystals with that warning, the HSE06 gaps were within 0.1 eV of VASP's. Its effect on the slabs is untested.", "warnings": ["Nothing tests how far the two crystals would react in time, or whether this interface could be grown. Other faces, endings or oxygen contents can give very different values."], "caution": "Some of these results are doubtful; see the notes after them.", "substrate": {"formula": "Bi2Te3", "space_group": "R-3m", "lattice_lengths_A": [4.393, 4.393, 31.582], "face": "(0001)", "cells_in_the_ending": 1, "outer_planes_before_relaxing": "Te, Bi at 1.7 Å", "on_the_relaxed_bare_face": "each element's outermost atom lies at a depth of 0.0 Å for Te and 1.7 Å for Bi", "hse06_gap_eV": 0.08, "r2scan_rvv10_gap_without_spin_orbit_coupling_eV": 0.72, "spin_orbit_coupling_included": true, "bare_ionisation_energy_eV": 5.3, "bare_electron_affinity_eV": 5.22}, "film": {"formula": "Ge2ON2", "space_group": "Cmc2_1", "lattice_lengths_A": [9.301, 5.747, 5.109], "face": "(110)", "cells_in_the_ending": 1, "outer_planes_before_relaxing": "GeN, O at 0.4 Å, GeN at 1.4 Å, GeN at 1.9 Å", "on_the_relaxed_bare_face": "each element's outermost atom lies at a depth of 0.0 Å for N, 0.4 Å for Ge and 0.4 Å for O", "note": "The lattice lengths are the unstrained crystal's, and the bare levels the strained film's.", "hse06_gap_eV": 4.45, "r2scan_rvv10_gap_without_spin_orbit_coupling_eV": 3.38, "spin_orbit_coupling_included": true, "bare_ionisation_energy_eV": 7.86, "bare_electron_affinity_eV": 3.41}, "fit": "3 cells of Ge₂ON₂(110) on 5 of Bi₂Te₃(0001), with [1-12] along [10-10], in 83.6 Å² and 195 atoms; the film is strained by +3.8% and −3.9% in the plane and +0.6% along its normal", "values": {"valence_offset_eV": -1.22, "conduction_offset_eV": 3.14, "work_of_separation_J_per_m2": 0.5, "shortest_distance_across_A": 2.7, "interface_dipole_eV": 1.34, "alignment": "straddling (type I), with the lower conduction edge in Bi₂Te₃ and the higher valence edge in Bi₂Te₃"}, "standard_errors": {}, "definitions": {"valence_offset_eV": "The film's valence edge less the substrate's.", "conduction_offset_eV": "The film's conduction edge less the substrate's.", "work_of_separation_J_per_m2": "The energy to part the interface into two relaxed slabs, with the film still strained.", "shortest_distance_across_A": "The shortest distance between an atom of the substrate and one of the film.", "interface_dipole_eV": "How far joining raises the film's levels against the substrate's, from where a common vacuum level puts them."}, "search": ["the learned potential PET-MAD, with D3's dispersion, relaxed 32 placings, and has a work of separation of 0.46 J/m² for this one", "Bi₂Te₃ ends, before relaxing and in one cell of its face, in Te, Bi at 1.7 Å", "Ge₂ON₂ ends, before relaxing and in one cell of its face, in GeN, O at 0.4 Å, GeN at 1.4 Å, GeN at 1.9 Å"], "other_endings": [], "bonding": "shortest distance across 2.70 Å (Ge–Te, the film's atom first); contacts within 1.17 times their covalent radii and 0.7 Å of both atoms' shortest: Ge–Te 3.6 per nm² at 2.70–2.92 Å", "structure": {"cell_A": [[0.0, 7.609, 0.0], [-10.983, -3.805, 0.0], [0.0, 0.0, 64.0]], "symbols": "Te Bi Te Bi Te Te Bi Te Bi Te Te Bi Te Bi Te Te Bi Te Bi Te Te Bi Te Bi Te Te Bi Te Bi Te Te Bi Te Bi Te Te Bi Te Bi Te Te Bi Te Bi Te Te Bi Te Bi Te Te Bi Te Bi Te Te Bi Te Bi Te Te Bi Te Bi Te Te Bi Te Bi Te Te Bi Te Bi Te N Ge O N Ge Ge N O Ge N N Ge O N Ge Ge N O Ge N N Ge O N Ge Ge N O Ge N N Ge O N Ge Ge N O Ge N N Ge O N Ge Ge N O Ge N N Ge O N Ge Ge N O Ge N N Ge O N Ge Ge N O Ge N N Ge O N Ge Ge N O Ge N N Ge O N Ge Ge N O Ge N N Ge O N Ge Ge N O Ge N N Ge O N Ge Ge N O Ge N N Ge O N Ge Ge N O Ge N", "substrate_atoms": 75, "positions_from_the_learned_potential_A": [[-8.78, 0.0, 7.58], [-6.58, 1.27, 9.29], [-8.78, 2.54, 11.36], [-8.79, 0.0, 13.39], [-6.59, 1.27, 15.11], [-8.79, 2.54, 18.12], [-6.59, 3.8, 19.84], [-6.59, 1.27, 21.88], [-8.79, 2.54, 23.92], [-6.59, 3.8, 25.64], [-6.59, 1.27, 28.65], [-8.79, 2.54, 30.37], [-8.81, 0.06, 32.45], [-6.54, 1.24, 34.53], [-8.58, 2.54, 36.32], [-4.39, 0.0, 7.58], [-2.19, 1.27, 9.29], [-4.39, 2.54, 11.36], [-4.39, 0.0, 13.39], [-2.2, 1.27, 15.11], [-4.39, 2.54, 18.12], [-2.2, 3.8, 19.84], [-2.2, 1.27, 21.88], [-4.39, 2.54, 23.92], [-2.2, 3.8, 25.64], [-2.2, 1.27, 28.65], [-4.39, 2.54, 30.37], [-4.4, -0.02, 32.4], [-2.39, 1.15, 34.47], [-4.36, 2.53, 36.24], [-6.58, 3.81, 7.58], [-4.39, 5.08, 9.29], [-6.59, -1.26, 11.36], [-6.59, 3.8, 13.39], [-4.39, 5.07, 15.11], [-6.59, -1.27, 18.12], [-4.39, -0.0, 19.84], [-4.39, 5.07, 21.88], [-6.59, -1.27, 23.92], [-4.39, -0.0, 25.64], [-4.39, 5.07, 28.65], [-6.59, -1.27, 30.37], [-6.63, 3.81, 32.34], [-4.54, 5.01, 34.53], [-6.58, -1.2, 36.29], [-10.98, -3.8, 7.58], [-8.78, -2.53, 9.29], [-10.98, -1.26, 11.36], [-10.98, -3.8, 13.39], [-8.79, -2.54, 15.11], [-10.98, -1.27, 18.12], [-8.79, -0.0, 19.84], [-8.79, -2.54, 21.88], [-10.98, -1.27, 23.92], [-8.79, -0.0, 25.64], [-8.79, -2.54, 28.65], [-0.0, 2.54, 30.37], [-10.95, 3.8, 32.4], [-8.59, -2.62, 34.56], [-0.03, 2.42, 36.05], [-2.19, 3.81, 7.58], [-10.98, 1.27, 9.29], [-2.19, 6.34, 11.36], [-2.2, 3.8, 13.39], [-0.0, 5.07, 15.11], [-2.2, 6.34, 18.12], [-0.0, 7.61, 19.84], [-0.0, 5.07, 21.88], [-2.2, 6.34, 23.92], [-0.0, 7.61, 25.64], [-10.98, 1.27, 28.65], [-2.2, 6.34, 30.37], [-2.16, 3.83, 32.52], [-10.97, 1.17, 34.33], [-2.4, 6.26, 36.16], [-10.22, -1.96, 56.42], [-0.16, 0.46, 56.01], [-10.58, 2.63, 56.05], [-1.73, 0.5, 55.17], [-10.2, -0.93, 54.95], [-9.55, 2.19, 54.66], [-0.91, 3.44, 54.42], [-9.77, -1.85, 53.48], [-8.38, -2.86, 53.15], [-10.55, 2.03, 53.14], [-8.72, 3.94, 51.53], [-9.75, 2.41, 51.53], [-1.54, 0.95, 51.15], [-0.08, 6.37, 50.27], [-8.55, -2.65, 50.01], [-0.59, 0.45, 49.76], [-10.22, -2.13, 49.5], [-8.11, 3.94, 48.65], [-10.36, -0.81, 48.24], [-1.57, 0.3, 48.23], [-10.75, -1.57, 46.62], [-0.79, 0.71, 46.61], [-10.89, 3.05, 46.23], [-2.1, 0.86, 45.35], [-10.57, -0.55, 45.09], [-9.94, 2.55, 44.84], [-8.58, 3.77, 44.58], [-10.13, -1.57, 43.73], [-8.72, -2.52, 43.32], [-10.91, 2.38, 43.31], [-9.1, 4.29, 41.72], [-10.12, 2.75, 41.69], [-1.86, 1.32, 41.44], [-0.47, 6.71, 40.44], [-8.95, -2.27, 40.23], [-1.0, 0.83, 39.96], [-10.62, -1.74, 39.75], [-8.6, 4.27, 38.87], [-10.68, -0.38, 38.54], [-1.99, 0.8, 38.48], [-6.56, 1.85, 56.42], [-7.49, 0.46, 56.01], [-6.92, -1.18, 56.05], [-9.05, 0.5, 55.17], [-6.54, 2.88, 54.95], [-5.89, -1.62, 54.66], [-8.23, 3.44, 54.42], [-6.1, 1.95, 53.48], [-4.72, 0.94, 53.15], [-6.89, -1.77, 53.14], [-5.06, 0.13, 51.53], [-6.09, -1.39, 51.53], [-8.86, 0.95, 51.15], [-7.4, -1.24, 50.27], [-4.89, 1.15, 50.01], [-7.91, 0.45, 49.76], [-6.56, 1.67, 49.5], [-4.45, 0.13, 48.65], [-6.7, 2.99, 48.24], [-8.89, 0.3, 48.23], [-7.09, 2.24, 46.62], [-8.12, 0.71, 46.61], [-7.23, -0.76, 46.23], [-9.43, 0.86, 45.35], [-6.91, 3.25, 45.09], [-6.27, -1.25, 44.84], [-4.92, -0.03, 44.58], [-6.47, 2.24, 43.73], [-5.06, 1.29, 43.32], [-7.24, -1.43, 43.31], [-5.42, 0.49, 41.7], [-6.44, -1.06, 41.69], [-9.21, 1.31, 41.33], [-7.76, -0.9, 40.44], [-5.28, 1.48, 40.16], [-8.33, 0.77, 39.88], [-6.96, 1.98, 39.64], [-4.91, 0.36, 38.8], [-7.1, 3.41, 38.54], [-9.23, 0.6, 38.35], [-2.9, 5.65, 56.42], [-3.83, 4.26, 56.01], [-3.26, 2.63, 56.05], [-5.39, 4.31, 55.17], [-2.88, -0.93, 54.95], [-2.23, 2.19, 54.66], [-4.57, -0.37, 54.42], [-2.44, 5.76, 53.48], [-1.06, 4.75, 53.15], [-3.23, 2.03, 53.14], [-1.4, 3.94, 51.53], [-2.43, 2.41, 51.53], [-5.2, 4.75, 51.15], [-3.74, 2.56, 50.27], [-1.23, 4.96, 50.01], [-4.25, 4.26, 49.76], [-2.9, 5.48, 49.5], [-0.79, 3.94, 48.65], [-3.04, -0.81, 48.24], [-5.23, 4.1, 48.23], [-3.42, 6.04, 46.62], [-4.46, 4.51, 46.61], [-3.57, 3.05, 46.23], [-5.76, 4.67, 45.35], [-3.25, -0.55, 45.09], [-2.61, 2.55, 44.84], [-1.26, 3.77, 44.58], [-2.81, 6.04, 43.73], [-1.4, 5.09, 43.32], [-3.61, 2.4, 43.32], [-1.78, 4.3, 41.71], [-2.81, 2.76, 41.7], [-5.55, 5.1, 41.29], [-4.11, 2.88, 40.4], [-1.61, 5.3, 40.18], [-4.69, 4.56, 39.84], [-3.3, 5.79, 39.66], [-1.22, 4.27, 38.79], [-3.31, -0.34, 38.62], [-5.64, 4.38, 38.32]], "relaxed_positions_A": [[-8.78, 0.0, 7.58], [-6.58, 1.27, 9.29], [-8.78, 2.54, 11.36], [-8.79, 0.0, 13.39], [-6.59, 1.27, 15.11], [-8.79, 2.54, 18.12], [-6.59, 3.8, 19.84], [-6.59, 1.27, 21.88], [-8.79, 2.54, 23.92], [-6.59, 3.8, 25.64], [-6.59, 1.27, 28.65], [-8.79, 2.54, 30.37], [-8.79, 0.03, 32.45], [-6.54, 1.22, 34.57], [-8.62, 2.49, 36.34], [-4.39, 0.0, 7.58], [-2.19, 1.27, 9.29], [-4.39, 2.54, 11.36], [-4.39, 0.0, 13.39], [-2.2, 1.27, 15.11], [-4.39, 2.54, 18.12], [-2.2, 3.8, 19.84], [-2.2, 1.27, 21.88], [-4.39, 2.54, 23.92], [-2.2, 3.8, 25.64], [-2.2, 1.27, 28.65], [-4.39, 2.54, 30.37], [-4.39, -0.01, 32.38], [-2.38, 1.14, 34.45], [-4.34, 2.53, 36.24], [-6.58, 3.81, 7.58], [-4.39, 5.08, 9.29], [-6.59, -1.26, 11.36], [-6.59, 3.8, 13.39], [-4.39, 5.07, 15.11], [-6.59, -1.27, 18.12], [-4.39, 0.0, 19.84], [-4.39, 5.07, 21.88], [-6.59, -1.27, 23.92], [-4.39, 0.0, 25.64], [-4.39, 5.07, 28.65], [-6.59, -1.27, 30.37], [-6.61, 3.81, 32.36], [-4.51, 5.01, 34.53], [-6.55, -1.24, 36.33], [-10.98, -3.8, 7.58], [-8.78, -2.53, 9.29], [-10.98, -1.26, 11.36], [-10.98, -3.8, 13.39], [-8.79, -2.54, 15.11], [-10.98, -1.27, 18.12], [-8.79, 0.0, 19.84], [-8.79, -2.54, 21.88], [-10.98, -1.27, 23.92], [-8.79, 0.0, 25.64], [-8.79, -2.54, 28.65], [0.0, 2.54, 30.37], [-10.94, 3.79, 32.41], [-8.57, -2.64, 34.58], [-0.04, 2.42, 36.04], [-2.19, 3.81, 7.58], [-10.98, 1.27, 9.29], [-2.19, 6.34, 11.36], [-2.2, 3.8, 13.39], [0.0, 5.07, 15.11], [-2.2, 6.34, 18.12], [0.0, 7.61, 19.84], [0.0, 5.07, 21.88], [-2.2, 6.34, 23.92], [0.0, 7.61, 25.64], [-10.98, 1.27, 28.65], [-2.2, 6.34, 30.37], [-2.16, 3.82, 32.48], [-11.0, 1.14, 34.27], [-2.34, 6.25, 36.14], [-10.22, -1.98, 56.41], [-0.16, 0.44, 56.01], [-10.58, 2.61, 56.05], [-1.73, 0.48, 55.17], [-10.2, -0.95, 54.95], [-9.55, 2.16, 54.66], [-0.9, 3.41, 54.42], [-9.76, -1.87, 53.48], [-8.37, -2.88, 53.15], [-10.54, 2.01, 53.14], [-8.72, 3.92, 51.53], [-9.75, 2.39, 51.53], [-1.54, 0.93, 51.15], [-0.08, 6.35, 50.26], [-8.54, -2.67, 50.01], [-0.59, 0.43, 49.76], [-10.22, -2.15, 49.5], [-8.1, 3.92, 48.65], [-10.36, -0.83, 48.24], [-1.57, 0.28, 48.23], [-10.74, -1.59, 46.61], [-0.79, 0.69, 46.61], [-10.88, 3.03, 46.23], [-2.1, 0.84, 45.35], [-10.57, -0.57, 45.09], [-9.93, 2.53, 44.84], [-8.58, 3.75, 44.58], [-10.13, -1.59, 43.73], [-8.72, -2.54, 43.32], [-10.91, 2.37, 43.31], [-9.1, 4.28, 41.71], [-10.13, 2.75, 41.68], [-1.86, 1.31, 41.43], [-0.47, 6.71, 40.42], [-8.96, -2.28, 40.22], [-1.01, 0.83, 39.95], [-10.63, -1.75, 39.73], [-8.62, 4.25, 38.85], [-10.69, -0.38, 38.53], [-2.03, 0.84, 38.49], [-6.56, 1.83, 56.41], [-7.48, 0.44, 56.01], [-6.92, -1.2, 56.05], [-9.05, 0.48, 55.17], [-6.54, 2.85, 54.95], [-5.88, -1.64, 54.66], [-8.22, 3.41, 54.42], [-6.1, 1.93, 53.48], [-4.71, 0.92, 53.15], [-6.88, -1.79, 53.14], [-5.06, 0.11, 51.53], [-6.09, -1.42, 51.53], [-8.86, 0.93, 51.15], [-7.4, -1.26, 50.26], [-4.88, 1.13, 50.01], [-7.91, 0.43, 49.76], [-6.56, 1.65, 49.5], [-4.44, 0.11, 48.65], [-6.7, 2.97, 48.24], [-8.89, 0.28, 48.23], [-7.08, 2.21, 46.61], [-8.11, 0.69, 46.61], [-7.22, -0.78, 46.23], [-9.42, 0.84, 45.35], [-6.91, 3.23, 45.09], [-6.27, -1.27, 44.84], [-4.92, -0.05, 44.58], [-6.47, 2.21, 43.73], [-5.06, 1.27, 43.32], [-7.23, -1.45, 43.3], [-5.42, 0.48, 41.69], [-6.45, -1.07, 41.68], [-9.24, 1.29, 41.32], [-7.77, -0.91, 40.43], [-5.29, 1.48, 40.16], [-8.35, 0.76, 39.88], [-6.97, 1.97, 39.65], [-4.95, 0.35, 38.79], [-7.12, 3.4, 38.55], [-9.25, 0.62, 38.34], [-2.9, 5.63, 56.41], [-3.82, 4.24, 56.01], [-3.26, 2.61, 56.05], [-5.39, 4.29, 55.17], [-2.88, -0.95, 54.95], [-2.22, 2.16, 54.66], [-4.56, -0.39, 54.42], [-2.44, 5.74, 53.48], [-1.05, 4.73, 53.15], [-3.22, 2.01, 53.14], [-1.4, 3.92, 51.53], [-2.43, 2.39, 51.53], [-5.2, 4.73, 51.15], [-3.74, 2.54, 50.26], [-1.22, 4.93, 50.01], [-4.25, 4.24, 49.76], [-2.9, 5.46, 49.5], [-0.78, 3.92, 48.65], [-3.03, -0.83, 48.24], [-5.23, 4.08, 48.23], [-3.42, 6.02, 46.61], [-4.45, 4.49, 46.61], [-3.56, 3.03, 46.23], [-5.76, 4.64, 45.35], [-3.25, -0.57, 45.09], [-2.61, 2.53, 44.84], [-1.26, 3.75, 44.58], [-2.8, 6.02, 43.73], [-1.4, 5.07, 43.32], [-3.6, 2.39, 43.31], [-1.79, 4.3, 41.7], [-2.81, 2.76, 41.69], [-5.56, 5.08, 41.27], [-4.12, 2.87, 40.39], [-1.61, 5.29, 40.17], [-4.7, 4.55, 39.82], [-3.3, 5.77, 39.63], [-1.24, 4.25, 38.78], [-3.33, -0.31, 38.68], [-5.67, 4.38, 38.3]], "largest_force_eV_per_A": 0.07}, "notes_on_the_results": {"warnings": ["Spin–orbit coupling may close or invert Bi₂Te₃'s gap, so its edges may be out by a few tenths of an eV.", "The comparison with measurements had no search of the whole zone, and took every spin–orbit shift from r²SCAN, so it doesn't test how the edges of Bi₂Te₃ are found here."]}, "run_times": ["structure search with the learned potential PET-MAD and D3 (195 atoms): 401 s on 16 vCPUs (AMD EPYC).", "r²SCAN+rVV10 potentials and edges of a bulk crystal in our DFT code, 2 runs (5 to 10 atoms): 5 to 7 s each on 16 vCPUs (AMD EPYC).", "HSE06 band edges of a bulk crystal in our DFT code, 2 runs (5 to 10 atoms): 10 to 33 s each on 16 vCPUs (AMD EPYC).", "r²SCAN+rVV10 relaxation of a slab in our DFT code, 3 runs (75 to 195 atoms): 39 to 954 s each on 16 vCPUs (AMD EPYC, Intel Xeon).", "r²SCAN+rVV10 single point of a slab in our DFT code, 3 runs (75 to 195 atoms): 59 to 548 s each on 16 vCPUs (Intel Xeon).", "HSE06 band edges of Bi₂Te₃, at listed points and over the zone, in our DFT code (5 atoms): 14 s on 16 vCPUs (AMD EPYC).", "HSE06 band edges of Bi₂Te₃ over the zone, without and with spin–orbit coupling, each started from r²SCAN, in our DFT code (5 atoms): 174 s on 16 vCPUs (Intel Xeon).", "HSE06 band edges of Ge₂ON₂, at listed points and over the zone, in our DFT code (10 atoms): 13 s on 16 vCPUs (AMD EPYC)."]}